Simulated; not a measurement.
{"formula": "Fr2P3", "space_group": "Fmmm", "property": "orbital make-up of the electronic states", "method": {"name": "r²SCAN+rVV10, with Löwdin's projections of the states", "program": "our DFT code", "known_error": "In our tests on 61 crystals, our DFT code and VASP agreed within 0.05 eV on a centre and 1 point on a share nine times in ten, but another choice of orbitals often changes a share by 10 to 60% of itself, and typically moves a centre by 0.1 eV, or by 0.3 for an early metal's d and 0.7 for a metal's p."}, "notes": ["Our DFT code projects the states on free atoms' orbitals, made orthogonal by Löwdin's method, and our own script averages over energy, so counts and shares are approximate.", "A shell's centre is the mean energy of the middle 80% of its filled states, over all its element's atoms, and its marks are the means around their 10% and 90% points. Its count includes its share of the bonds, so a formally empty shell has one too.", "Energies are from the valence-band top, and states are counted down to −17 eV. A shell may have gaps between its marks, so its centre is a mean and needn't be a level. Weight in a distant band can pull a mark far out, and the centre too.", "The shares of the highest filled and the lowest empty state are means over any states that are degenerate with them. Those within 0.3 eV can differ, since a flatter band nearby can outweigh that state.", "The values leave out spin–orbit coupling.", "The remaining notes are on the crystal's structure and ground state.", "Nearly all the compounds of Fr from which the hull is built are copies of like elements' compounds, so a missing competing phase is likelier than usual."], "caution": "Some of these results are doubtful; see the notes after them.", "values": {"filled_shells": {"P 3p": {"electrons_per_atom": 3.8, "centre_eV": -3.37, "lower_mark_eV": -9.1, "upper_mark_eV": -0.7}}, "shares_within_0.3_eV_of_the_valence_band_top_percent": {"P 3p": 90, "the rest": 10}, "shares_within_0.3_eV_of_the_conduction_band_bottom_percent": {"P 3p": 55, "the rest": 45}, "shares_of_the_highest_filled_state_percent": {"P 3p": 93, "the rest": 7}, "shares_of_the_lowest_empty_state_percent": {"P 3p": 40, "the rest": 60}}, "structure": {"cell": {"a": 9.55, "b": 10.189, "c": 15.083}, "sites": [["Fr", "8f", 0.25, 0.25, 0.25], ["Fr", "8h", 0, 0.2106, 0], ["P", "8i", 0, 0, 0.3564], ["P", "16n", 0.1944, 0, 0.4287]], "relaxed_in": "r²SCAN+rVV10", "starting_structure": "a guess, made by putting other elements into another crystal's structure, with its cell estimated from like compounds, by learned potentials and a fit to DFT's volumes"}, "ground_state": {"method": "r²SCAN+rVV10", "program": "our DFT code", "energy_above_hull_meV_per_atom": 0, "magnetic_order": "none"}, "notes_on_the_results": {"notes": ["The rest of the states lies in shells that aren't named, such as most elements' outer s, or in no orbital, as between the atoms. At the conduction-band bottom it is so large that the named shells are a poor description. Most metals' empty p shells aren't projected on, so their neighbours' counts and shares take in part of that weight.", "The remaining notes are on the crystal's structure and ground state.", "At its size, the gap in r²SCAN+rVV10 is typically 20 to 40% too narrow, by our tests, and can be under half the real one."]}, "run_times": {"this_property": ["Our DFT code, r²SCAN+rVV10 single point with density of states (10 atoms, 5×5×5 k-mesh, 9×9×9 k-mesh for the density of states): 22 s on 16 vCPUs (AMD EPYC)."]}}